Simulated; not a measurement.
{"formula": "P2Se2O9", "space_group": "Cc", "property": "Bader charges", "method": {"name": "r²SCAN, with Bader's analysis of the density", "program": "our DFT code", "known_error": "In our tests on over 100 crystals, our DFT code's and VASP's mean charges of an element differed by 0.01 e in the median, and by about 0.3 e at most, in perchlorates, where our DFT code's match a calculation with all the electrons."}, "notes": ["Sites are numbered by element in the order of the structure's list, and are given only where an element's atoms differ by 0.05 e or more.", "A Bader charge is not an oxidation state: in a salt it's usually smaller, and in an alloy it also counts how the atoms share the space.", "Our own script averages the atoms' charges, and gives any maximum of the density on a bond between two like atoms of a non-metal or metalloid to those atoms.", "The remaining notes are on the crystal's structure and ground state.", "The gap in r²SCAN is typically 20 to 30% too narrow, by our tests."], "structure": {"cell": {"a": 5.175, "b": 13.237, "c": 9.312, "beta": 103.19}, "sites": [["P", "4a", 0, 0.0973, 0], ["P", "4a", 0.066, 0.1876, 0.5842], ["Se", "4a", 0.0278, 0.4627, 0.0449], ["Se", "4a", 0.2495, 0.1985, 0.2936], ["O", "4a", 0.01, 0.204, 0.9454], ["O", "4a", 0.0151, 0.1863, 0.4085], ["O", "4a", 0.0384, 0.2922, 0.6418], ["O", "4a", 0.0669, 0.0952, 0.1736], ["O", "4a", 0.1979, 0.027, 0.947], ["O", "4a", 0.2181, 0.4466, 0.4419], ["O", "4a", 0.3513, 0.1473, 0.6399], ["O", "4a", 0.3644, 0.3861, 0.1244], ["O", "4a", 0.4888, 0.1071, 0.3776]], "relaxed_in": "r²SCAN", "starting_structure": "a guess, made by putting other elements into another crystal's structure, and relaxing or resizing it with learned potentials"}, "values": {"mean_charges_e": {"P": 3.86, "Se": 2.19, "O": -1.34}, "charges_of_unlike_sites_e": {"O1": -1.45, "O2": -1.32, "O3": -1.44, "O4": -1.35, "O5": -1.38, "O6": -1.37, "O7": -1.39, "O8": -1.41, "O9": -0.99}, "mean_basin_volumes_Å3": {"P": 2.8, "Se": 11.9, "O": 14.0}}, "ground_state": {"method": "r²SCAN", "program": "our DFT code", "energy_above_hull_meV_per_atom": 36, "magnetic_order": "none"}, "run_times": {"this_property": ["Our DFT code, r²SCAN single point with Bader charges (26 atoms, 128 k-points): 25 s on 16 vCPUs (AMD EPYC)."]}}